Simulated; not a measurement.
{"formula": "Ag10Ge3S11", "space_group": "P-1", "property": "orbital make-up of the electronic states", "method": {"name": "r²SCAN, with Löwdin's projections of the states", "program": "our DFT code", "known_error": "In our tests on 61 crystals, our DFT code and VASP agreed within 0.05 eV on a centre and 1 point on a share nine times in ten, but another choice of orbitals often changes a share by 10 to 60% of itself, and typically moves a centre by 0.1 eV, or by 0.3 for an early metal's d and 0.7 for a metal's p."}, "notes": ["Our DFT code projects the states on free atoms' orbitals, made orthogonal by Löwdin's method, and our own script averages over energy, so counts and shares are approximate.", "A shell's centre is the mean energy of the middle 80% of its filled states, over all its element's atoms, and its marks are the means around their 10% and 90% points. Its count includes its share of the bonds, so a formally empty shell has one too.", "Energies are from the valence-band top, and states are counted down to −12 eV, or −17 for Ge 4s, Ge 4p and S 3p. A shell may have gaps between its marks, so its centre is a mean and needn't be a level. Weight in a distant band can pull a mark far out, and the centre too.", "The shares of the highest filled and the lowest empty state are means over any states that are degenerate with them. Those within 0.3 eV can differ, since a flatter band nearby can outweigh that state.", "The remaining notes are on the crystal's structure and ground state.", "r²SCAN puts Cu's and Ag's filled d levels too high, so such a compound's gap is typically 0.6 to 1.1 eV too narrow, and can close."], "caution": "Some of these results are doubtful; see the notes after them.", "structure": {"cell": {"a": 6.477, "b": 12.462, "c": 13.691, "alpha": 69.1, "beta": 80.61, "gamma": 79.34}, "sites": [["Ag", "2i", 0.0079, 0.265, 0.3139], ["Ag", "2i", 0.061, 0.6894, 0.4701], ["Ag", "2i", 0.1016, 0.9652, 0.6527], ["Ag", "2i", 0.209, 0.5831, 0.0335], ["Ag", "2i", 0.2369, 0.4003, 0.8299], ["Ag", "2i", 0.29, 0.8373, 0.1227], ["Ag", "2i", 0.2838, 0.3591, 0.6298], ["Ag", "2i", 0.3201, 0.0258, 0.8994], ["Ag", "2i", 0.3316, 0.7312, 0.8104], ["Ag", "2i", 0.3995, 0.9653, 0.2949], ["Ge", "2i", 0.1953, 0.181, 0.0641], ["Ge", "2i", 0.2982, 0.5154, 0.3017], ["Ge", "2i", 0.4849, 0.2067, 0.4598], ["S", "2i", 0.0261, 0.3349, 0.1064], ["S", "2i", 0.0302, 0.5277, 0.6614], ["S", "2i", 0.1062, 0.0135, 0.1808], ["S", "2i", 0.1089, 0.2057, 0.9057], ["S", "2i", 0.1823, 0.8682, 0.5148], ["S", "2i", 0.2819, 0.1532, 0.6133], ["S", "2i", 0.3228, 0.6872, 0.3084], ["S", "2i", 0.3951, 0.1719, 0.3283], ["S", "2i", 0.4554, 0.8217, 0.9462], ["S", "2i", 0.4757, 0.4971, 0.1537], ["S", "2i", 0.4842, 0.3977, 0.4341]], "relaxed_in": "r²SCAN", "starting_structure": "a guess, made by putting other elements into another crystal's structure, and relaxing or resizing it with learned potentials"}, "values": {"filled_shells": {"Ag 4d": {"electrons_per_atom": 9.8, "centre_eV": -3.39, "lower_mark_eV": -4.7, "upper_mark_eV": -1.9}, "Ge 4s": {"electrons_per_atom": 1.2, "centre_eV": -10.54, "lower_mark_eV": -14.8, "upper_mark_eV": -6.2}, "Ge 4p": {"electrons_per_atom": 2.2, "centre_eV": null, "lower_mark_eV": null, "upper_mark_eV": -2.4}, "S 3p": {"electrons_per_atom": 4.7, "centre_eV": -3.22, "lower_mark_eV": -5.9, "upper_mark_eV": -0.7}}, "shares_within_0.3_eV_of_the_valence_band_top_percent": {"S 3p": 62, "Ag 4d": 32, "Ge 4p": 1, "the rest": 6}, "shares_within_0.3_eV_of_the_conduction_band_bottom_percent": {"S 3p": 18, "Ag 4d": 8, "Ge 4s": 6, "Ge 4p": 1, "the rest": 68}, "shares_of_the_highest_filled_state_percent": {"S 3p": 64, "Ag 4d": 32, "Ge 4p": 1, "the rest": 3}, "shares_of_the_lowest_empty_state_percent": {"S 3p": 13, "Ag 4d": 9, "Ge 4s": 6, "the rest": 72}}, "ground_state": {"method": "r²SCAN", "program": "our DFT code", "energy_above_hull_meV_per_atom": 1, "magnetic_order": "none"}, "notes_on_the_results": {"notes": ["Part of Ge 4p lies far down, among the s bands, which pull its lower mark down to −13.3 eV, and can pull its centre too, which comes out at −6.94 eV, so neither is given as a value.", "The rest of the states lies in shells that aren't named, such as most elements' outer s, or in no orbital, as between the atoms. At the conduction-band bottom it is so large that the named shells are a poor description. Most metals' empty p shells aren't projected on, so their neighbours' counts and shares take in part of that weight."]}, "run_times": {"this_property": ["Our DFT code, r²SCAN single point with density of states (48 atoms, 36 k-points, 225-point k-mesh for the density of states): 11 min on 16 vCPUs (Intel Xeon)."]}}